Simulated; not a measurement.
{"formula": "Ba3Ta2Se8", "space_group": "P2", "property": "orbital make-up of the electronic states", "method": {"name": "r²SCAN+rVV10, with Löwdin's projections of the states", "program": "our DFT code", "known_error": "In our tests on 61 crystals, our DFT code and VASP agreed within 0.05 eV on a centre and 1 point on a share nine times in ten, but another choice of orbitals often changes a share by 10 to 60% of itself, and typically moves a centre by 0.1 eV, or by 0.3 for an early metal's d and 0.7 for a metal's p."}, "notes": ["Our DFT code projects the states on free atoms' orbitals, made orthogonal by Löwdin's method, and our own script averages over energy, so counts and shares are approximate.", "A shell's centre is the mean energy of the middle 80% of its filled states, over all its element's atoms, and its marks are the means around their 10% and 90% points. Its count includes its share of the bonds, so a formally empty shell has one too.", "Energies are from the valence-band top, and states are counted down to −17 eV. A shell may have gaps between its marks, so its centre is a mean and needn't be a level. Weight in a distant band can pull a mark far out, and the centre too.", "The shares of the highest filled and the lowest empty state are means over any states that are degenerate with them. Those within 0.3 eV can differ, since a flatter band nearby can outweigh that state.", "The rest of the states lies in shells that aren't named, such as most elements' outer s, or in no orbital, as between the atoms. Most metals' empty p shells aren't projected on, so their neighbours' counts and shares take in part of that weight.", "The empty d shell of Ba is projected on for the shares, and not for the counts.", "The d shell of Ba is wide enough to take in part of the neighbours' states, so its weight in the filled states can be too high.", "These states are calculated without spin–orbit coupling, which would split Ba 5p, Se 4p and Ta 5d."], "caution": "The crystal's structure or ground state is in some doubt; see the notes after the results.", "structure": {"cell": {"a": 12.582, "b": 7.115, "c": 13.006, "beta": 108.98}, "sites": [["Ba", "1a", 0, 0, 0], ["Ba", "2e", 0.0907, 0.9722, 0.3604], ["Ba", "2e", 0.2129, 0.4595, 0.6562], ["Ba", "2e", 0.3159, 0.4629, 0.0352], ["Ba", "2e", 0.452, 0.953, 0.3105], ["Ta", "1c", 0.5, 0.9999, 0], ["Ta", "1d", 0.5, 0.4325, 0.5], ["Ta", "2e", 0.2306, 0.9367, 0.8283], ["Ta", "2e", 0.2353, 0.4825, 0.3256], ["Se", "2e", 0.0751, 0.4616, 0.395], ["Se", "2e", 0.1054, 0.6992, 0.8488], ["Se", "2e", 0.123, 0.2213, 0.8474], ["Se", "2e", 0.1707, 0.9524, 0.6276], ["Se", "2e", 0.1721, 0.7091, 0.1846], ["Se", "2e", 0.2012, 0.2023, 0.2053], ["Se", "2e", 0.3238, 0.9497, 0.048], ["Se", "2e", 0.3462, 0.7087, 0.4832], ["Se", "2e", 0.347, 0.2067, 0.4936], ["Se", "2e", 0.4059, 0.7219, 0.8507], ["Se", "2e", 0.4099, 0.2169, 0.8495], ["Se", "2e", 0.4426, 0.4671, 0.297]], "relaxed_in": "r²SCAN+rVV10", "starting_structure": "a guess, made by putting other elements into another crystal's structure, and relaxing or resizing it with learned potentials"}, "values": {"filled_shells": {"Ba 5p": {"electrons_per_atom": 6.0, "centre_eV": -13.07, "lower_mark_eV": -13.7, "upper_mark_eV": -12.2}, "Ta 5d": {"electrons_per_atom": 3.7, "centre_eV": null, "lower_mark_eV": null, "upper_mark_eV": -1.5}, "Se 4p": {"electrons_per_atom": 4.8, "centre_eV": -2.44, "lower_mark_eV": -4.3, "upper_mark_eV": -0.7}}, "shares_within_0.3_eV_of_the_valence_band_top_percent": {"Se 4p": 90, "Ta 5d": 4, "Ba 5d": 4, "the rest": 2}, "shares_within_0.3_eV_of_the_conduction_band_bottom_percent": {"Ta 5d": 54, "Se 4p": 32, "Ba 5d": 7, "the rest": 7}, "shares_of_the_highest_filled_state_percent": {"Se 4p": 92, "Ta 5d": 3, "Ba 5d": 3, "the rest": 2}, "shares_of_the_lowest_empty_state_percent": {"Ta 5d": 57, "Se 4p": 28, "Ba 5d": 8, "the rest": 7}}, "ground_state": {"method": "r²SCAN+rVV10", "program": "our DFT code", "energy_above_hull_meV_per_atom": 0, "magnetic_order": "none"}, "notes_on_the_results": {"notes": ["Part of Ta 5d lies far down, among the s bands, which pull its lower mark down to −9.2 eV, and can pull its centre too, which comes out at −3.44 eV, so neither is given as a value.", "The highest energy at which Ba 5p holds most of the states is −12.77 eV, with no empty range between that and the next filled states.", "The remaining notes are on the crystal's structure and ground state.", "The crystal's relaxation began in space group P1 with 39 atoms in the primitive cell, and ended within 0.03 Å of the higher symmetry of space group P2.", "At its size, the gap in r²SCAN+rVV10 is typically 20 to 40% too narrow, by our tests, and can be under half the real one."]}, "run_times": {"this_property": ["Our DFT code, r²SCAN+rVV10 single point with density of states, 2 runs (39 atoms, 36 k-points, 200-point k-mesh for the density of states): 12 to 13 min each on 16 vCPUs (AMD EPYC).", "Of these, the runs added for the analysis of the shells (methods run: r²SCAN+rVV10) used 3.5 vCPU-hours.", "Of these, the runs added for the analysis of the band edges (methods run: r²SCAN+rVV10) used 3.3 vCPU-hours.", "A calculation may also rest on runs that weren't added for it."]}}